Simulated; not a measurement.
{"formula": "Ra(OH)Cl·2H2O", "space_group": "P4/nmm", "property": "effective masses", "method": {"name": "r²SCAN+rVV10 without spin–orbit coupling or phonons, as the bare bands' conductivity masses, averaged over each edge's carriers at 300 K", "program": "The DFT code and BoltzTraP2 26.3.1"}, "notes": ["A carrier's mass is the harmonic mean over directions.", "The distance to the next band is the least at one k-point, among the states within 0.1 eV of the edge.", "Values are capped at 50 mₑ. A heavier mass is only rough, and the interpolation's noise can make it far too light.", "The remaining notes are on the crystal's structure and ground state.", "Nearly all the compounds of Ra from which the hull is built are copies of like elements' compounds, so a missing competing phase is likelier than usual.", "The gap in r²SCAN+rVV10 is typically 20 to 30% too narrow, by our tests."], "caution": "Some of these results are doubtful; see the notes after them.", "structure": {"origin_choice": 2, "cell": {"a": 4.562, "c": 11.499}, "sites": [["Ra", "2c", 0.25, 0.25, 0.1852], ["O", "2c", 0.25, 0.25, 0.561], ["O", "4f", 0.75, 0.25, 0.3315], ["H", "2c", 0.25, 0.25, 0.4774], ["H", "8i", 0.25, 0.5709, 0.6171], ["Cl", "2c", 0.25, 0.25, 0.9002]], "relaxed_in": "r²SCAN+rVV10", "starting_structure": "a guess, made by putting other elements into another crystal's structure, with its cell estimated from like compounds, by learned potentials and a fit to DFT's volumes"}, "values": {"electron_mass_mₑ": 0.39, "electron_masses_by_direction_mₑ": {"in the ab plane": 0.37, "along c": 0.42}, "electron_density_of_states_mass_mₑ": 0.38, "effective_density_of_conduction_states_at_300_K_per_cm3": 6e+18, "conduction_bottom_at": "Γ", "distance_to_the_next_conduction_band_eV": 0.1, "hole_mass_mₑ": 6.5, "hole_masses_by_direction_mₑ": {"in the ab plane": 4.4, "along c": "over 50"}, "hole_density_of_states_mass_mₑ": 9.5, "effective_density_of_valence_states_at_300_K_per_cm3": 7.3e+20, "valence_top_at": "Γ", "distance_to_the_next_valence_band_eV": 0.0}, "ground_state": {"method": "r²SCAN+rVV10", "program": "dft", "energy_above_hull_meV_per_atom": 0, "magnetic_order": "none"}, "notes_on_the_results": {"notes": ["Holes, whose edge lies at Γ: 4.37 mₑ in the ab plane and 480 along c, with a harmonic mean of 6.52. Their density-of-states mass, with all bands and valleys, is 9.45 mₑ. Two bands meet at the edge, to within 5 meV."], "on_the_method": {"known_error": "We have no test on bands as narrow as its holes', whose masses depend strongly on the functional, and whose real carriers often hop as small polarons, while in our tests the electrons' masses of 12 semiconductors were 8% off HSE06's."}}, "run_times": {"this_property": ["r²SCAN+rVV10 single point with band energies, 6 runs (20 atoms, 36 k-points): from 7 s (bands at 60 k-points) to 59 s (bands at 320 k-points) on 16 vCPUs, summing to 2.1 min.", "r²SCAN+rVV10 single point with band energies (20 atoms, 36 k-points, bands at 1 k-point): 22 s on 4 vCPUs (Intel Xeon).", "BoltzTraP2, band interpolation and Boltzmann transport (20 atoms, 6 bands, 233 irreducible k-points): 9 s on 4 vCPUs (Intel Xeon).", "Together these used 36 vCPU-minutes."]}}